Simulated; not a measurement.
{"series": "Thermal ALD from Ir(hfac)(CO)2 and O2", "what_changes": "the film or its face", "about": "These values are gathered from the members' own records, and the series may have further members that aren't given here. A pair of members is compared in the methods that have both. The methods disagree on it if two put it in opposite orders, each by more than any stated margin, and it's otherwise too close to tell if one is within that margin. Signs are counted likewise. A percentage is null where the mean size is within the margin. Agreement between methods doesn't show that they're right.", "quantities": [{"quantity": "the lowest temperature at which the film grows, limited or not, in K", "methods_and_checks": ["Our own mean-field simulations of thermal ALD on one face of the film, every 25 °C from 50 to 650 °C, with rate constants from plane-wave DFT: rev-vdW-DF2's structures and vibrations, and each functional's single points. Doses are 10 Pa of the precursor for 2 s and 100 Pa of each co-reactant for 10 s. optB88-vdW is close kin to rev-vdW-DF2, and RPBE has no dispersion, which can give a molecule a false barrier to landing. The model has only the film's own surface and buries free carbon only where a quantity says so, so it can miss the decomposition that ends a real window. It assumes that by-products never return, so that an uphill cycle can run, that a dose of Si or B limits itself, and that just one layer of a compound film can react in a cycle, and mixes freely. It also assumes that H and a co-reactant's own species don't crowd the precursor's, though in DFT's layers they do. Many windows rest on that, so a note gives rev-vdW-DF2's value with shared crowding where it differs. Each cycle has its own list of steps, whose choice can change a carbon-bearing precursor's growth hundreds of times, and decide whether there is any. A full layer can jam, since a step's products need their whole size in it, which can give a false lack of growth. Growth can be very sensitive to those sizes: making one residue 7% smaller cut one cycle's a hundredfold, and giving fragments that differ only in H their own sizes, in place of one, moved some onsets by over 200 K, in several functionals alike. Growth counts as the film's where it's near its composition, the precursor doesn't go on depositing with its residues, and no one foreign solid stays favoured, with over one atom a nm² of its foreign elements on the face, through all the doses (in unlimited growth, the precursor's) of the last cycle, or of most of the last ones where they swing. One usually is after some dose, so a real film may be impure. Growth doesn't count as self-limited where a longer dose of the precursor, or of a co-reactant with Al or Zn, was found to raise the deposit steeply, to several layers. All four functionals put every checked deposition from a halide, a carbonyl or RuO4 too far uphill, by about half of its enthalpy's mean size, so a lack of growth, or etching, may be false even where they agree. This model missed our pass mark against published processes (70% of each outcome right, and temperatures within 50 K, better than guessing their median and 75% in order). So did an earlier version, whose cases guided its changes. It ran at its own doses, on flat faces, and is fitted to no case, but wasn't built blind to any. Growth counted, self-limited or not, at any temperature that the paper tried, unless one foreign solid stayed favoured. The figures are rev-vdW-DF2's. Its new cases are too few for a pass. Of 6 processes that grew the metal, it grew it in 3, but all of those are just old cases with one more dose. In 6 that grew an oxide or a nitride, it grew no metal, but nothing else either. For 7 precursors, its temperatures of decomposition were a mean 219 K from the published ones (42% of the absolute temperature; +162 K with its sign), or 120 K (23%; +40 K) if their carbon can become graphite, against 85 K for guessing their median. Many of the published ones are only upper bounds, and one is disputed. On the old cases, which are no test of the changes, it grew the metal in 19 of the 24 that did (RPBE in 4, and rev-vdW-DF2 in 2 if every adsorbate crowds every other), and wrongly in 3 of the 11 that didn't. It was off by 78 K (16%; +58 K) in 18 lowest reported temperatures of growth, against 47 K for guessing, and by 267 K (50%; +255 K) in 8 of decomposition, or 126 K (24%; +37 K) with graphite, against 86 K. Temperatures outside 50 to 650 °C count as those ends, and without graphite 9 of the 15 precursors didn't decompose below 650 °C. Most of the processes that grew the metal burn the ligands of Ru, Rh or Ir, and none confirms the model's growth from a chloride, or of a silicide or an aluminide. The model also missed our pass mark on published processes for Co, Cu, Ni, Pt, W and four nitrides, with no silicide or aluminide among them. They were listed beforehand, but the model was then changed after runs on closely related cycles, and a few weren't calculated. In rev-vdW-DF2 it grew the metal in 13 of 15 that did (7 if every adsorbate crowds every other, and 4 in RPBE), though two of those were only a Cu precursor's own decomposition. The count stayed at 13 until more of nitrogen's steps were added, which made it 14, but that came after these results had been seen, so the gain is no test. It grew the metal in just 2 of 12 more that had been set aside as poorer tests. It grew a conducting nitride in 2 of 10 that did, and only from 450 °C. Of 28 that gave an oxide, another nitride or nothing, it wrongly grew the conductor in 11 (4 with that crowding), and nothing in 14. With O₂ or O₃ as the only co-reactant, all 12 processes of Co, Cu, Ni and W really gave oxides, but it gave the metal in 7. It was off by a mean 122 K (23% of the absolute temperature; +89 K with its sign) in 11 lowest reported temperatures of growth, most of all on the nitrides, against 79 K for guessing their median. In 11 temperatures of decomposition, many only bounds and none on Cu or Ni, it was off by 264 K (51%; +264 K), or 135 K (26%; +84 K) with graphite, against 66 K. Those figures count as 650 °C the 2 that didn't grow below that, and the 7 that didn't decompose (1 with graphite)."], "members": [{"member": "Ir(100)", "note": "None up to 923 K in rev-vdW-DF2, r²SCAN+rVV10, optB88-vdW and RPBE. With shared crowding, 673 K. The precursor's carbon has no sink in the model's main runs, so any that stays shuts the face, and limits the growth by assumption. A lack of deposition by the precursor alone, or a window's upper end, is therefore no sign that it's stable. In the other limit, if its carbon can also become graphite with no barrier, which may be too easy, the precursor alone still stops up to 650 °C in rev-vdW-DF2. Other residues, or fragments that don't reach bare C, can still shut the face, so that is no sign of stability either. IrO2 or IrO3 leaves as fast as its vapour pressure in the model allows at 325 to 650 °C in rev-vdW-DF2; 500 to 650 °C in r²SCAN+rVV10; 350 to 650 °C in optB88-vdW. That rate is an upper bound, and the pressure can be several powers of ten off, so any etching, onset or end of growth there is unsure. Up to 400 °C the film is etched as IrO3 in only some functionals (350 to 400 °C in rev-vdW-DF2; 375 to 400 °C in optB88-vdW; 50 to 400 °C in RPBE), so that may be their error. At 50 °C that gas's vapour pressure is about 1e-21 Pa in rev-vdW-DF2, 1e-30 Pa in r²SCAN+rVV10, 1e-22 Pa in optB88-vdW and 1e2 Pa in RPBE."}, {"member": "Ir(111)", "note": "None up to 923 K in RPBE. With shared crowding, none. The cycles already deposit from 498 K in optB88-vdW (solid C), and only the favouring of that solid keeps this from counting. How much of it would form wasn't calculated. At 325 °C, in most or all of the last cycles, rev-vdW-DF2 favours solid C after Ir(hfac)(CO)2, by 0.51 eV an atom; and IrO2 after O2, by 0.40 eV an atom. The model keeps such atoms on top, for another dose to remove, so a real film may be less pure, or that solid. The precursor's carbon has no sink in the model's main runs, so any that stays shuts the face, and limits the growth by assumption. A lack of deposition by the precursor alone, or a window's upper end, is therefore no sign that it's stable. In the other limit, if its carbon can also become graphite with no barrier, which may be too easy, the precursor alone still stops up to 650 °C in rev-vdW-DF2. Other residues, or fragments that don't reach bare C, can still shut the face, so that is no sign of stability either. IrO2 or IrO3 leaves as fast as its vapour pressure in the model allows at 325 to 650 °C in rev-vdW-DF2; 500 to 650 °C in r²SCAN+rVV10; 325 to 650 °C in optB88-vdW. That rate is an upper bound, and the pressure can be several powers of ten off, so any etching, onset or end of growth there is unsure. Up to 400 °C the film is etched as IrO3 in only some functionals (400 °C in rev-vdW-DF2; 50 to 400 °C in RPBE), so that may be their error. At 50 °C that gas's vapour pressure is about 1e-21 Pa in rev-vdW-DF2, 1e-30 Pa in r²SCAN+rVV10, 1e-22 Pa in optB88-vdW and 1e2 Pa in RPBE.", "rev-vdW-DF2": 523.0, "r²SCAN+rVV10": 548.0, "optB88-vdW": 523.0}, {"member": "Ir(211)", "note": "None up to 923 K in RPBE. With shared crowding, none. At 375 °C rev-vdW-DF2 favours solid C after Ir(hfac)(CO)2, by 0.20 eV an atom; and IrO2 after O2, by 0.36 eV an atom. The model keeps such atoms on top, for another dose to remove, so a real film may be less pure, or that solid. In the model all sites are alike, and each fragment and top has the best place that was found, so on this face every site can act as the step's edge, and the terraces have no paths of their own. As the precursor lands, a ligand already lets go of much of its hold on the metal, so its binding includes that, and its first barriers aren't those of the whole molecule. Whether a search finds such a form is partly chance, and can make similar precursors' binding differ by over 2 eV. The precursor's carbon has no sink in the model's main runs, so any that stays shuts the face, and limits the growth by assumption. A lack of deposition by the precursor alone, or a window's upper end, is therefore no sign that it's stable. In the other limit, if its carbon can also become graphite with no barrier, which may be too easy, the precursor alone still stops up to 650 °C in rev-vdW-DF2. Other residues, or fragments that don't reach bare C, can still shut the face, so that is no sign of stability either. IrO2 or IrO3 leaves as fast as its vapour pressure in the model allows at 325 to 650 °C in rev-vdW-DF2; 500 to 650 °C in r²SCAN+rVV10; 325 to 650 °C in optB88-vdW. That rate is an upper bound, and the pressure can be several powers of ten off, so any etching, onset or end of growth there is unsure. At 350 °C in optB88-vdW the cycles don't settle, but swing, and their mean is given. Such swings need the model's uniform layer, and may not be real. Up to 400 °C the film is etched as IrO3 in only some functionals (100 to 400 °C in RPBE), so that may be their error. At 100 °C that gas's vapour pressure is about 1e-16 Pa in rev-vdW-DF2, 1e-25 Pa in r²SCAN+rVV10, 1e-17 Pa in optB88-vdW and 1e3 Pa in RPBE. In rev-vdW-DF2 at 125 to 475 °C the cycles leave over 1.5 units of adsorbed oxide on each nm². It's crowded by its footprint, a rough rule on which the growth can depend strongly.", "rev-vdW-DF2": 623.0, "r²SCAN+rVV10": 673.0, "optB88-vdW": 598.0}], "agreement": {"margin": 25.0, "all methods": {"on_each_member's_sign": {"agree": 2, "disagree": 0}, "on_each_pair's_order": {"agree": 1, "disagree": 0}}, "r²SCAN+rVV10 against rev-vdW-DF2": {"on_each_member's_sign": {"agree": 2, "disagree": 0}, "on_each_pair's_order": {"agree": 1, "disagree": 0}, "mean_difference": 37.5, "mean_absolute_difference_as_percent_of_the_mean_size": 6.5, "mean_absolute_difference_in_changes_between_members_as_percent_of_their_mean_size": 25.0}, "optB88-vdW against rev-vdW-DF2": {"on_each_member's_sign": {"agree": 2, "disagree": 0}, "on_each_pair's_order": {"agree": 1, "disagree": 0}, "mean_difference": -12.5, "mean_absolute_difference_as_percent_of_the_mean_size": 2.2, "mean_absolute_difference_in_changes_between_members_as_percent_of_their_mean_size": 25.0}}}, {"quantity": "the lowest temperature at which one dose of the precursor by itself leaves a C atom a nm² in broken ligands, in K", "methods_and_checks": ["Our own mean-field simulations of thermal ALD on one face of the film, every 25 °C from 50 to 650 °C, with rate constants from plane-wave DFT: rev-vdW-DF2's structures and vibrations, and each functional's single points. Doses are 10 Pa of the precursor for 2 s and 100 Pa of each co-reactant for 10 s. optB88-vdW is close kin to rev-vdW-DF2, and RPBE has no dispersion, which can give a molecule a false barrier to landing. The model has only the film's own surface and buries free carbon only where a quantity says so, so it can miss the decomposition that ends a real window. It assumes that by-products never return, so that an uphill cycle can run, that a dose of Si or B limits itself, and that just one layer of a compound film can react in a cycle, and mixes freely. It also assumes that H and a co-reactant's own species don't crowd the precursor's, though in DFT's layers they do. Many windows rest on that, so a note gives rev-vdW-DF2's value with shared crowding where it differs. Each cycle has its own list of steps, whose choice can change a carbon-bearing precursor's growth hundreds of times, and decide whether there is any. A full layer can jam, since a step's products need their whole size in it, which can give a false lack of growth. Growth can be very sensitive to those sizes: making one residue 7% smaller cut one cycle's a hundredfold, and giving fragments that differ only in H their own sizes, in place of one, moved some onsets by over 200 K, in several functionals alike. Growth counts as the film's where it's near its composition, the precursor doesn't go on depositing with its residues, and no one foreign solid stays favoured, with over one atom a nm² of its foreign elements on the face, through all the doses (in unlimited growth, the precursor's) of the last cycle, or of most of the last ones where they swing. One usually is after some dose, so a real film may be impure. Growth doesn't count as self-limited where a longer dose of the precursor, or of a co-reactant with Al or Zn, was found to raise the deposit steeply, to several layers. All four functionals put every checked deposition from a halide, a carbonyl or RuO4 too far uphill, by about half of its enthalpy's mean size, so a lack of growth, or etching, may be false even where they agree. This model missed our pass mark against published processes (70% of each outcome right, and temperatures within 50 K, better than guessing their median and 75% in order). So did an earlier version, whose cases guided its changes. It ran at its own doses, on flat faces, and is fitted to no case, but wasn't built blind to any. Growth counted, self-limited or not, at any temperature that the paper tried, unless one foreign solid stayed favoured. The figures are rev-vdW-DF2's. Its new cases are too few for a pass. Of 6 processes that grew the metal, it grew it in 3, but all of those are just old cases with one more dose. In 6 that grew an oxide or a nitride, it grew no metal, but nothing else either. For 7 precursors, its temperatures of decomposition were a mean 219 K from the published ones (42% of the absolute temperature; +162 K with its sign), or 120 K (23%; +40 K) if their carbon can become graphite, against 85 K for guessing their median. Many of the published ones are only upper bounds, and one is disputed. On the old cases, which are no test of the changes, it grew the metal in 19 of the 24 that did (RPBE in 4, and rev-vdW-DF2 in 2 if every adsorbate crowds every other), and wrongly in 3 of the 11 that didn't. It was off by 78 K (16%; +58 K) in 18 lowest reported temperatures of growth, against 47 K for guessing, and by 267 K (50%; +255 K) in 8 of decomposition, or 126 K (24%; +37 K) with graphite, against 86 K. Temperatures outside 50 to 650 °C count as those ends, and without graphite 9 of the 15 precursors didn't decompose below 650 °C. Most of the processes that grew the metal burn the ligands of Ru, Rh or Ir, and none confirms the model's growth from a chloride, or of a silicide or an aluminide. The model also missed our pass mark on published processes for Co, Cu, Ni, Pt, W and four nitrides, with no silicide or aluminide among them. They were listed beforehand, but the model was then changed after runs on closely related cycles, and a few weren't calculated. In rev-vdW-DF2 it grew the metal in 13 of 15 that did (7 if every adsorbate crowds every other, and 4 in RPBE), though two of those were only a Cu precursor's own decomposition. The count stayed at 13 until more of nitrogen's steps were added, which made it 14, but that came after these results had been seen, so the gain is no test. It grew the metal in just 2 of 12 more that had been set aside as poorer tests. It grew a conducting nitride in 2 of 10 that did, and only from 450 °C. Of 28 that gave an oxide, another nitride or nothing, it wrongly grew the conductor in 11 (4 with that crowding), and nothing in 14. With O₂ or O₃ as the only co-reactant, all 12 processes of Co, Cu, Ni and W really gave oxides, but it gave the metal in 7. It was off by a mean 122 K (23% of the absolute temperature; +89 K with its sign) in 11 lowest reported temperatures of growth, most of all on the nitrides, against 79 K for guessing their median. In 11 temperatures of decomposition, many only bounds and none on Cu or Ni, it was off by 264 K (51%; +264 K), or 135 K (26%; +84 K) with graphite, against 66 K. Those figures count as 650 °C the 2 that didn't grow below that, and the 7 that didn't decompose (1 with graphite)."], "members": [{"member": "Ir(100)", "note": "Perhaps lower in rev-vdW-DF2, r²SCAN+rVV10, optB88-vdW and RPBE. The precursor's carbon has no sink in the model's main runs, so any that stays shuts the face, and limits the growth by assumption. A lack of deposition by the precursor alone, or a window's upper end, is therefore no sign that it's stable. In the other limit, if its carbon can also become graphite with no barrier, which may be too easy, the precursor alone still stops up to 650 °C in rev-vdW-DF2. Other residues, or fragments that don't reach bare C, can still shut the face, so that is no sign of stability either.", "rev-vdW-DF2": 323.0, "r²SCAN+rVV10": 323.0, "optB88-vdW": 323.0, "RPBE": 323.0}, {"member": "Ir(111)", "note": "None up to 923 K in RPBE. Perhaps lower in rev-vdW-DF2, r²SCAN+rVV10 and optB88-vdW. The precursor's carbon has no sink in the model's main runs, so any that stays shuts the face, and limits the growth by assumption. A lack of deposition by the precursor alone, or a window's upper end, is therefore no sign that it's stable. In the other limit, if its carbon can also become graphite with no barrier, which may be too easy, the precursor alone still stops up to 650 °C in rev-vdW-DF2. Other residues, or fragments that don't reach bare C, can still shut the face, so that is no sign of stability either.", "rev-vdW-DF2": 323.0, "r²SCAN+rVV10": 323.0, "optB88-vdW": 323.0}, {"member": "Ir(211)", "note": "Perhaps lower in rev-vdW-DF2, r²SCAN+rVV10, optB88-vdW and RPBE. In the model all sites are alike, and each fragment and top has the best place that was found, so on this face every site can act as the step's edge, and the terraces have no paths of their own. As the precursor lands, a ligand already lets go of much of its hold on the metal, so its binding includes that, and its first barriers aren't those of the whole molecule. Whether a search finds such a form is partly chance, and can make similar precursors' binding differ by over 2 eV. The precursor's carbon has no sink in the model's main runs, so any that stays shuts the face, and limits the growth by assumption. A lack of deposition by the precursor alone, or a window's upper end, is therefore no sign that it's stable. In the other limit, if its carbon can also become graphite with no barrier, which may be too easy, the precursor alone still stops up to 650 °C in rev-vdW-DF2. Other residues, or fragments that don't reach bare C, can still shut the face, so that is no sign of stability either.", "rev-vdW-DF2": 323.0, "r²SCAN+rVV10": 323.0, "optB88-vdW": 323.0, "RPBE": 323.0}], "agreement": {"margin": 25.0, "all methods but RPBE": {"on_each_member's_sign": {"agree": 3, "disagree": 0}, "on_each_pair's_order": {"agree": 0, "disagree": 0, "too_close_to_tell": 3}}, "all methods": {"on_each_member's_sign": {"agree": 3, "disagree": 0}, "on_each_pair's_order": {"agree": 0, "disagree": 0, "too_close_to_tell": 3}}, "r²SCAN+rVV10 against rev-vdW-DF2": {"on_each_member's_sign": {"agree": 3, "disagree": 0}, "on_each_pair's_order": {"agree": 0, "disagree": 0, "too_close_to_tell": 3}, "mean_difference": 0.0, "mean_absolute_difference_as_percent_of_the_mean_size": 0.0, "mean_absolute_difference_in_changes_between_members_as_percent_of_their_mean_size": null}, "optB88-vdW against rev-vdW-DF2": {"on_each_member's_sign": {"agree": 3, "disagree": 0}, "on_each_pair's_order": {"agree": 0, "disagree": 0, "too_close_to_tell": 3}, "mean_difference": 0.0, "mean_absolute_difference_as_percent_of_the_mean_size": 0.0, "mean_absolute_difference_in_changes_between_members_as_percent_of_their_mean_size": null}, "RPBE against rev-vdW-DF2": {"on_each_member's_sign": {"agree": 2, "disagree": 0}, "on_each_pair's_order": {"agree": 0, "disagree": 0, "too_close_to_tell": 1}, "mean_difference": 0.0, "mean_absolute_difference_as_percent_of_the_mean_size": 0.0, "mean_absolute_difference_in_changes_between_members_as_percent_of_their_mean_size": null}}}, {"quantity": "the width of the film's window of self-limited growth up to 400 °C, in K (25 for each temperature in it)", "methods_and_checks": ["Our own mean-field simulations of thermal ALD on one face of the film, every 25 °C from 50 to 650 °C, with rate constants from plane-wave DFT: rev-vdW-DF2's structures and vibrations, and each functional's single points. Doses are 10 Pa of the precursor for 2 s and 100 Pa of each co-reactant for 10 s. optB88-vdW is close kin to rev-vdW-DF2, and RPBE has no dispersion, which can give a molecule a false barrier to landing. The model has only the film's own surface and buries free carbon only where a quantity says so, so it can miss the decomposition that ends a real window. It assumes that by-products never return, so that an uphill cycle can run, that a dose of Si or B limits itself, and that just one layer of a compound film can react in a cycle, and mixes freely. It also assumes that H and a co-reactant's own species don't crowd the precursor's, though in DFT's layers they do. Many windows rest on that, so a note gives rev-vdW-DF2's value with shared crowding where it differs. Each cycle has its own list of steps, whose choice can change a carbon-bearing precursor's growth hundreds of times, and decide whether there is any. A full layer can jam, since a step's products need their whole size in it, which can give a false lack of growth. Growth can be very sensitive to those sizes: making one residue 7% smaller cut one cycle's a hundredfold, and giving fragments that differ only in H their own sizes, in place of one, moved some onsets by over 200 K, in several functionals alike. Growth counts as the film's where it's near its composition, the precursor doesn't go on depositing with its residues, and no one foreign solid stays favoured, with over one atom a nm² of its foreign elements on the face, through all the doses (in unlimited growth, the precursor's) of the last cycle, or of most of the last ones where they swing. One usually is after some dose, so a real film may be impure. Growth doesn't count as self-limited where a longer dose of the precursor, or of a co-reactant with Al or Zn, was found to raise the deposit steeply, to several layers. All four functionals put every checked deposition from a halide, a carbonyl or RuO4 too far uphill, by about half of its enthalpy's mean size, so a lack of growth, or etching, may be false even where they agree. This model missed our pass mark against published processes (70% of each outcome right, and temperatures within 50 K, better than guessing their median and 75% in order). So did an earlier version, whose cases guided its changes. It ran at its own doses, on flat faces, and is fitted to no case, but wasn't built blind to any. Growth counted, self-limited or not, at any temperature that the paper tried, unless one foreign solid stayed favoured. The figures are rev-vdW-DF2's. Its new cases are too few for a pass. Of 6 processes that grew the metal, it grew it in 3, but all of those are just old cases with one more dose. In 6 that grew an oxide or a nitride, it grew no metal, but nothing else either. For 7 precursors, its temperatures of decomposition were a mean 219 K from the published ones (42% of the absolute temperature; +162 K with its sign), or 120 K (23%; +40 K) if their carbon can become graphite, against 85 K for guessing their median. Many of the published ones are only upper bounds, and one is disputed. On the old cases, which are no test of the changes, it grew the metal in 19 of the 24 that did (RPBE in 4, and rev-vdW-DF2 in 2 if every adsorbate crowds every other), and wrongly in 3 of the 11 that didn't. It was off by 78 K (16%; +58 K) in 18 lowest reported temperatures of growth, against 47 K for guessing, and by 267 K (50%; +255 K) in 8 of decomposition, or 126 K (24%; +37 K) with graphite, against 86 K. Temperatures outside 50 to 650 °C count as those ends, and without graphite 9 of the 15 precursors didn't decompose below 650 °C. Most of the processes that grew the metal burn the ligands of Ru, Rh or Ir, and none confirms the model's growth from a chloride, or of a silicide or an aluminide. The model also missed our pass mark on published processes for Co, Cu, Ni, Pt, W and four nitrides, with no silicide or aluminide among them. They were listed beforehand, but the model was then changed after runs on closely related cycles, and a few weren't calculated. In rev-vdW-DF2 it grew the metal in 13 of 15 that did (7 if every adsorbate crowds every other, and 4 in RPBE), though two of those were only a Cu precursor's own decomposition. The count stayed at 13 until more of nitrogen's steps were added, which made it 14, but that came after these results had been seen, so the gain is no test. It grew the metal in just 2 of 12 more that had been set aside as poorer tests. It grew a conducting nitride in 2 of 10 that did, and only from 450 °C. Of 28 that gave an oxide, another nitride or nothing, it wrongly grew the conductor in 11 (4 with that crowding), and nothing in 14. With O₂ or O₃ as the only co-reactant, all 12 processes of Co, Cu, Ni and W really gave oxides, but it gave the metal in 7. It was off by a mean 122 K (23% of the absolute temperature; +89 K with its sign) in 11 lowest reported temperatures of growth, most of all on the nitrides, against 79 K for guessing their median. In 11 temperatures of decomposition, many only bounds and none on Cu or Ni, it was off by 264 K (51%; +264 K), or 135 K (26%; +84 K) with graphite, against 66 K. Those figures count as 650 °C the 2 that didn't grow below that, and the 7 that didn't decompose (1 with graphite)."], "members": [{"member": "Ir(100)", "note": "With shared crowding, 25 K. The precursor's carbon has no sink in the model's main runs, so any that stays shuts the face, and limits the growth by assumption. A lack of deposition by the precursor alone, or a window's upper end, is therefore no sign that it's stable. In the other limit, if its carbon can also become graphite with no barrier, which may be too easy, the precursor alone still stops up to 650 °C in rev-vdW-DF2. Other residues, or fragments that don't reach bare C, can still shut the face, so that is no sign of stability either. IrO2 or IrO3 leaves as fast as its vapour pressure in the model allows at 325 to 650 °C in rev-vdW-DF2; 500 to 650 °C in r²SCAN+rVV10; 350 to 650 °C in optB88-vdW. That rate is an upper bound, and the pressure can be several powers of ten off, so any etching, onset or end of growth there is unsure. Up to 400 °C the film is etched as IrO3 in only some functionals (350 to 400 °C in rev-vdW-DF2; 375 to 400 °C in optB88-vdW; 50 to 400 °C in RPBE), so that may be their error. At 50 °C that gas's vapour pressure is about 1e-21 Pa in rev-vdW-DF2, 1e-30 Pa in r²SCAN+rVV10, 1e-22 Pa in optB88-vdW and 1e2 Pa in RPBE.", "rev-vdW-DF2": 0.0, "r²SCAN+rVV10": 0.0, "optB88-vdW": 0.0, "RPBE": 0.0}, {"member": "Ir(111)", "note": "With shared crowding, 0 K. At 325 °C, in most or all of the last cycles, rev-vdW-DF2 favours solid C after Ir(hfac)(CO)2, by 0.51 eV an atom; and IrO2 after O2, by 0.40 eV an atom. The model keeps such atoms on top, for another dose to remove, so a real film may be less pure, or that solid. The precursor's carbon has no sink in the model's main runs, so any that stays shuts the face, and limits the growth by assumption. A lack of deposition by the precursor alone, or a window's upper end, is therefore no sign that it's stable. In the other limit, if its carbon can also become graphite with no barrier, which may be too easy, the precursor alone still stops up to 650 °C in rev-vdW-DF2. Other residues, or fragments that don't reach bare C, can still shut the face, so that is no sign of stability either. IrO2 or IrO3 leaves as fast as its vapour pressure in the model allows at 325 to 650 °C in rev-vdW-DF2; 500 to 650 °C in r²SCAN+rVV10; 325 to 650 °C in optB88-vdW. That rate is an upper bound, and the pressure can be several powers of ten off, so any etching, onset or end of growth there is unsure. Up to 400 °C the film is etched as IrO3 in only some functionals (400 °C in rev-vdW-DF2; 50 to 400 °C in RPBE), so that may be their error. At 50 °C that gas's vapour pressure is about 1e-21 Pa in rev-vdW-DF2, 1e-30 Pa in r²SCAN+rVV10, 1e-22 Pa in optB88-vdW and 1e2 Pa in RPBE.", "rev-vdW-DF2": 150.0, "r²SCAN+rVV10": 150.0, "optB88-vdW": 175.0, "RPBE": 0.0}, {"member": "Ir(211)", "note": "With shared crowding, 0 K. At 375 °C rev-vdW-DF2 favours solid C after Ir(hfac)(CO)2, by 0.20 eV an atom; and IrO2 after O2, by 0.36 eV an atom. The model keeps such atoms on top, for another dose to remove, so a real film may be less pure, or that solid. In the model all sites are alike, and each fragment and top has the best place that was found, so on this face every site can act as the step's edge, and the terraces have no paths of their own. As the precursor lands, a ligand already lets go of much of its hold on the metal, so its binding includes that, and its first barriers aren't those of the whole molecule. Whether a search finds such a form is partly chance, and can make similar precursors' binding differ by over 2 eV. The precursor's carbon has no sink in the model's main runs, so any that stays shuts the face, and limits the growth by assumption. A lack of deposition by the precursor alone, or a window's upper end, is therefore no sign that it's stable. In the other limit, if its carbon can also become graphite with no barrier, which may be too easy, the precursor alone still stops up to 650 °C in rev-vdW-DF2. Other residues, or fragments that don't reach bare C, can still shut the face, so that is no sign of stability either. IrO2 or IrO3 leaves as fast as its vapour pressure in the model allows at 325 to 650 °C in rev-vdW-DF2; 500 to 650 °C in r²SCAN+rVV10; 325 to 650 °C in optB88-vdW. That rate is an upper bound, and the pressure can be several powers of ten off, so any etching, onset or end of growth there is unsure. At 350 °C in optB88-vdW the cycles don't settle, but swing, and their mean is given. Such swings need the model's uniform layer, and may not be real. Up to 400 °C the film is etched as IrO3 in only some functionals (100 to 400 °C in RPBE), so that may be their error. At 100 °C that gas's vapour pressure is about 1e-16 Pa in rev-vdW-DF2, 1e-25 Pa in r²SCAN+rVV10, 1e-17 Pa in optB88-vdW and 1e3 Pa in RPBE. In rev-vdW-DF2 at 125 to 475 °C the cycles leave over 1.5 units of adsorbed oxide on each nm². It's crowded by its footprint, a rough rule on which the growth can depend strongly.", "rev-vdW-DF2": 75.0, "r²SCAN+rVV10": 25.0, "optB88-vdW": 100.0, "RPBE": 0.0}], "agreement": {"margin": 25.0, "all methods but RPBE": {"on_each_member's_sign": {"agree": 1, "disagree": 0, "too_close_to_tell": 2}, "on_each_pair's_order": {"agree": 2, "disagree": 0, "too_close_to_tell": 1}}, "all methods": {"on_each_member's_sign": {"agree": 0, "disagree": 0, "too_close_to_tell": 3}, "on_each_pair's_order": {"agree": 0, "disagree": 0, "too_close_to_tell": 3}}, "r²SCAN+rVV10 against rev-vdW-DF2": {"on_each_member's_sign": {"agree": 1, "disagree": 0, "too_close_to_tell": 2}, "on_each_pair's_order": {"agree": 2, "disagree": 0, "too_close_to_tell": 1}, "mean_difference": -16.7, "mean_absolute_difference_as_percent_of_the_mean_size": 22.2, "mean_absolute_difference_in_changes_between_members_as_percent_of_their_mean_size": 33.3}, "optB88-vdW against rev-vdW-DF2": {"on_each_member's_sign": {"agree": 2, "disagree": 0, "too_close_to_tell": 1}, "on_each_pair's_order": {"agree": 3, "disagree": 0}, "mean_difference": 16.7, "mean_absolute_difference_as_percent_of_the_mean_size": 22.2, "mean_absolute_difference_in_changes_between_members_as_percent_of_their_mean_size": 16.7}, "RPBE against rev-vdW-DF2": {"on_each_member's_sign": {"agree": 0, "disagree": 0, "too_close_to_tell": 3}, "on_each_pair's_order": {"agree": 0, "disagree": 0, "too_close_to_tell": 3}, "mean_difference": -75.0, "mean_absolute_difference_as_percent_of_the_mean_size": 100.0, "mean_absolute_difference_in_changes_between_members_as_percent_of_their_mean_size": 100.0}}}]}